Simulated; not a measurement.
{"formula": "La5SiBi2", "space_group": "Pnma", "property": "orbital make-up of the electronic states", "method": {"name": "r²SCAN+rVV10, with Löwdin's projections of the states", "program": "our DFT code", "known_error": "In our tests on 61 crystals, our DFT code and VASP agreed within 0.05 eV on a centre and 1 point on a share nine times in ten, but another choice of orbitals often changes a share by 10 to 60% of itself, and typically moves a centre by 0.1 eV, or by 0.3 for an early metal's d and 0.7 for a metal's p."}, "notes": ["Our DFT code projects the states on free atoms' orbitals, made orthogonal by Löwdin's method, and our own script averages over energy, so counts and shares are approximate.", "A shell's centre is the mean energy of the middle 80% of its filled states, over all its element's atoms, and its marks are the means around their 10% and 90% points. Its count includes its share of the bonds, so a formally empty shell has one too.", "Energies are from the Fermi level, and states are counted down to −12 eV, or −17 for La 5d, Si 3p, Bi 6s and Bi 6p. A shell may have gaps between its marks, so its centre is a mean and needn't be a level. Weight in a distant band can pull a mark far out, and the centre too.", "Densities of states are of both spins, and are converged to about 5%, except beside narrow peaks and in dips. Those at the Fermi level are averaged over about 0.1 eV, so beside a steep edge they take in its tail.", "The rest of the states lies in shells that aren't named, such as most elements' outer s, or in no orbital, as between the atoms. Most metals' empty p shells aren't projected on, so their neighbours' counts and shares take in part of that weight.", "The d shell of La is wide enough to take in part of the neighbours' states, so its weight in the filled states and at the Fermi level can be too high.", "The f shell of La is empty in the free atom, so its count is mixed in from other states, and its weight in the filled states and at the Fermi level depends much on the projection.", "These states are calculated without spin–orbit coupling, which would split Bi 6p.", "The remaining notes are on the crystal's structure and ground state.", "r²SCAN+rVV10 can give a metal moments that are too large, or that the real one lacks, and can choose the wrong order."], "caution": "The crystal's structure or ground state is in some doubt; see the notes after the results.", "structure": {"cell": {"a": 12.775, "b": 9.682, "c": 8.436}, "sites": [["La", "4c", 0.0004, 0.25, 0.0359], ["La", "4c", 0.2035, 0.25, 0.6342], ["La", "4c", 0.2894, 0.25, 0.1568], ["La", "8d", 0.0601, 0.5473, 0.3163], ["Si", "4c", 0.022, 0.25, 0.4086], ["Bi", "8d", 0.1749, 0.0075, 0.927]], "relaxed_in": "r²SCAN+rVV10", "starting_structure": "a guess, made by putting other elements into another crystal's structure, and relaxing or resizing it with learned potentials"}, "values": {"filled_shells": {"La 5d": {"electrons_per_atom": 2.2, "centre_eV": -1.7, "lower_mark_eV": null, "upper_mark_eV": -0.2}, "La 4f": {"electrons_per_atom": 0.1, "centre_eV": -1.43, "lower_mark_eV": -3.5, "upper_mark_eV": -0.2}, "Si 3p": {"electrons_per_atom": 2.9, "centre_eV": -1.77, "lower_mark_eV": -2.7, "upper_mark_eV": -1.0}, "Bi 6s": {"electrons_per_atom": 1.6, "centre_eV": -10.89, "lower_mark_eV": -11.1, "upper_mark_eV": -10.8}, "Bi 6p": {"electrons_per_atom": 3.6, "centre_eV": -2.49, "lower_mark_eV": -3.4, "upper_mark_eV": -1.6}}, "states_at_the_fermi_level_per_eV_per_atom": 0.64, "mean_states_per_eV_per_atom_in_ranges_from_the_fermi_level": {"−1.5 to 0 eV": 0.54, "−0.3 to 0 eV": 0.75, "0 to 0.3 eV": 0.83, "0 to 1.5 eV": 1.16}, "shares_at_the_fermi_level_percent": {"La 5d": 81, "La 4f": 7, "Bi 6p": 3, "Si 3p": 3, "the rest": 7}, "states_at_the_fermi_level_per_eV_per_atom_of_its_element": {"La 5d": 0.83, "La 4f": 0.068, "Si 3p": 0.14, "Bi 6s": 0.007, "Bi 6p": 0.077}}, "ground_state": {"method": "r²SCAN+rVV10", "program": "our DFT code", "energy_above_hull_meV_per_atom": 0, "magnetic_order": "antiferromagnetic", "kind_of_order_is_decided_in_this_method": false}, "notes_on_the_results": {"notes": ["Part of La 5d lies far down, among the s bands, which pull its lower mark down to −5.2 eV, so that isn't given as a value.", "Within 1.5 eV of the Fermi level the density of states, per eV and atom and averaged over about 0.1 eV, is highest (2.38) at the upper end of that range. Within 1.5 eV of the Fermi level it is lowest (0.050) at −1.10 eV.", "The remaining notes are on the crystal's structure and ground state.", "The magnetic order is undecided, since the lowest states are too close to rank with confidence."]}, "run_times": {"this_property": ["Our DFT code, r²SCAN+rVV10 single point with density of states (32 atoms, 60 k-points, 336-point k-mesh for the density of states, spin-polarised): 27 min on 16 vCPUs (Intel Xeon)."]}}